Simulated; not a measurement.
{"formula": "KPdCmO3", "space_group": "C2/m", "property": "effective masses", "method": {"name": "r²SCAN without spin–orbit coupling or phonons, as the bare bands' conductivity masses, averaged over each edge's carriers at 300 K", "program": "The DFT code and BoltzTraP2 26.3.1"}, "notes": ["A carrier's mass is the harmonic mean over directions.", "The distance to the next band is the least at one k-point, among the states within 0.1 eV of the edge.", "The moments are held in their order, which a real crystal may have lost at 300 K. Another order, even of nearly the same energy, can halve or double a heavy mass.", "Values are capped at 50 mₑ. A heavier mass is only rough, and the interpolation's noise can make it far too light.", "In reality an actinide's 5f bands are much changed by spin–orbit coupling and by correlation, which are left out, so the figures for any edge that is made of them are only a rough guide.", "Coordinates of k are in the reciprocal axes of the conventional cell.", "The remaining notes are on the crystal's structure and ground state.", "Nearly all the compounds of Cm from which the hull is built are copies of like elements' compounds, so a missing competing phase is likelier than usual.", "With spin–orbit coupling a gap in r²SCAN is usually too narrow, so it needn't be nearer the real one than the gap without.", "r²SCAN can choose the wrong magnetic order, or give one to a crystal that really has none."], "caution": "Some of these results are doubtful; see the notes after them.", "structure": {"cell": {"a": 13.19, "b": 3.94, "c": 7.379, "beta": 104.9}, "sites": [["K", "4i", 0.1433, 0, 0.0648], ["Pd", "4i", 0.4932, 0, 0.7263], ["Cm", "4i", 0.1498, 0, 0.5793], ["O", "4i", 0.0066, 0, 0.3073], ["O", "4i", 0.3312, 0, 0.6351], ["O", "4i", 0.3477, 0, 0.2228]], "relaxed_in": "r²SCAN", "starting_structure": "a guess, made by putting other elements into another crystal's structure, with its cell estimated from like compounds, by learned potentials and a fit to DFT's volumes"}, "values": {"electron_mass_mₑ": 0.55, "electron_masses_by_direction_mₑ": {"along b": 0.19, "along a": 9.6, "normal to the ab plane": 37}, "electron_density_of_states_mass_mₑ": 2.4, "effective_density_of_conduction_states_at_300_K_per_cm3": 9.5e+19, "conduction_bottom_at": "zone-boundary point k = (1, 0, 0)", "distance_to_the_next_conduction_band_of_its_spin_eV": 0.13, "hole_mass_mₑ": 3.3, "hole_masses_by_direction_mₑ": {"along b": 1.1, "at 8° from c": "over 50", "at 8° from the normal to the bc plane": "over 50"}, "hole_density_of_states_mass_mₑ": 9.7, "effective_density_of_valence_states_at_300_K_per_cm3": 7.6e+20, "valence_top_at": "zone-boundary point k = (0.5, 0.5, 0)", "distance_to_the_next_valence_band_of_its_spin_eV": 0.06}, "ground_state": {"method": "r²SCAN", "program": "dft", "energy_above_hull_meV_per_atom": 0, "magnetic_order": "antiferromagnetic"}, "notes_on_the_results": {"notes": ["Holes, whose edge lies at the zone-boundary point k = (0.5, 0.5, 0): 1.12 mₑ along b, 50 at 8° from c and 110 at 8° from the normal to the bc plane, with a harmonic mean of 3.27. Their density-of-states mass, with all bands and valleys, is 9.74 mₑ. At the edge's own wavevector, the next band of its spin lies 0.06 eV lower. Among the states within 0.1 eV of the edge, that vertical distance is no smaller.", "The gap of these bands, 0.83 eV, is well under HSE06's, 2.28, so a light band's mass is probably too light.", "The remaining notes are on the crystal's structure and ground state.", "At its size, the gap in r²SCAN is typically 20 to 40% too narrow, by our tests, and can be under half the real one."], "on_the_method": {"known_error": "We have no test on magnets or on bands as narrow as its holes', whose masses depend strongly on the functional, and whose real carriers often hop as small polarons."}}, "run_times": {"this_property": ["r²SCAN single point with band energies, 5 runs (12 atoms, 225 k-points, spin-polarised): from 56 s (bands at 295 k-points) to 2.2 min (bands at 320 k-points) on 16 vCPUs, summing to 7.1 min.", "BoltzTraP2, band interpolation and Boltzmann transport (12 atoms, 14 bands, 589 irreducible k-points): 14 s on 4 vCPUs (Intel Xeon).", "Together these used 1.9 vCPU-hours."]}}